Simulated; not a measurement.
{"material": "perovskite SrTiO₃ with 5 Ba for Sr in 8 formula units, with its cations in a quasi-random order, stress-free", "wanted": "its energy against competing phases", "series": ["perovskite SrTiO₃ with n times 1 Ba for Sr, with its cations in a quasi-random order, stress-free: the share changes", "perovskite SrTiO₃ with 5 M for Sr in 8 formula units, with its cations in a quasi-random order, stress-free: M changes"], "method": "Plane-wave PAW DFT in VASP 6.6.1 (a patched build, r10), at 0 K and without spin, in a neutral periodic cell, Sr₃Ba₅Ti₈O₂₄. It has a cutoff of 600 eV, mostly the GW potentials, a correction for Pulay stress, and 8 k-points, moved a quarter of a step off Γ. Its cations' order is the one in that cell whose pair correlations are nearest to a random alloy's. The learned potential PET-MAD searched for distortions from 34 shaken starts, and PBEsol relaxed its lowest minimum. As the cell repeats, its remaining Sr atoms form endless sheets of sites under 4 Å apart. Each functional relaxed the atoms and the lattice itself, and went on downhill wherever a vibration at Γ was unstable, alone or with a strain, whose stiffness was taken from the learned potential. So only distortions with this cell's period were tried. Each other phase has its own search and relaxations, in a cell and on a k-mesh of its own. HSE06's energies are for the r²SCAN+rVV10 structures, as PBEsol's on a fine k-mesh plus the hybrid's change from it on a coarse one.", "definitions": "A formula unit is that of the undoped host, SrTiO₃, with its share of any added or missing atoms. Energies have no zero-point or thermal part, and no surfaces. A cell's framework is the bonds of the cations on Ti's sites, up to 1.3 times each one's mean length. The cell counts as its phase while it keeps most of the ideal framework's bonds, gains few others, and keeps roughly its shape, so it may be tilted, distorted, or rebuilt around a dopant. Coordinations are Hoppe's effective ones. Other compounds of these elements, which weren't tried, may lie lower.", "known_errors": ["These energies have no check against measurements for such oxides.", "In four cases, finer k-meshes moved these energies by up to 1.5 meV per formula unit (6% of that difference), and HSE06's by up to 4 meV (1% of that one).", "A doped cell is one arrangement, and not an average over them. So the arrangement, and the cell's shape, can decide the sign of a change, and of a trend with the share.", "The learned potential slightly favours polar forms. Of the first 135 cells that were searched again from another seed, two ended lower, by 1 and 4 meV per formula unit. "], "a_formula_unit_could_split_into": {"perovskite SrTiO₃": 0.375, "perovskite BaTiO₃": 0.625}, "its energy over the compounds into which it could split, in meV per formula unit": {"r²SCAN+rVV10": 17.3, "PBEsol": 13.4, "LDA": 14.8, "HSE06": 18.8, "methods_agree_on_the_sign": "yes"}, "each_phase_in_r²SCAN+rVV10": {"perovskite": {"space_group": "Cm", "a_b_c_A": [3.963, 3.964, 3.964], "volume_per_formula_unit_A3": 62.28, "mean_bond_A_and_coordination": {"Sr": [2.763, 11.8], "Ba": [2.819, 11.9], "Ti": [1.955, 5.5]}, "framework's_bonds": {"ideal": 48, "lost": 0, "new": 0}, "largest_shift_from_an_ideal_site_A": 0.17, "HSE06_gap_eV": 3.69}, "perovskite SrTiO₃": {"space_group": "Cc", "a_b_c_A": [3.899, 3.899, 3.894], "volume_per_formula_unit_A3": 59.2, "mean_bond_A_and_coordination": {"Sr": [2.743, 11.7], "Ti": [1.949, 5.9]}, "framework's_bonds": {"ideal": 24, "lost": 0, "new": 0}, "largest_shift_from_an_ideal_site_A": 0.13, "HSE06_gap_eV": 3.49}, "perovskite BaTiO₃": {"space_group": "R3m", "a_b_c_A": [4.005, 4.005, 4.007], "volume_per_formula_unit_A3": 64.27, "mean_bond_A_and_coordination": {"Ba": [2.829, 11.9], "Ti": [1.952, 5.1]}, "framework's_bonds": {"ideal": 24, "lost": 0, "new": 0}, "largest_shift_from_an_ideal_site_A": 0.19, "HSE06_gap_eV": 3.87}}, "run_times": ["a search with the learned potential PET-MAD, 3 runs (20 to 40 atoms): 81 to 247 s each on 16 vCPUs (AMD EPYC).", "PBEsol relaxation in VASP, 2 runs (40 atoms): 280 to 514 s each on 32 vCPUs (AMD EPYC).", "PBEsol forces on displaced atoms in VASP, 8 runs (40 atoms): 1,342 to 2,418 s each on 32 vCPUs (AMD EPYC, Intel Xeon).", "r²SCAN+rVV10 relaxation in VASP (40 atoms): 1,864 s on 32 vCPUs (AMD EPYC).", "PBEsol permittivity and Born charges by perturbation theory in VASP, 2 runs (40 atoms): 2,086 to 2,166 s each on 32 vCPUs (AMD EPYC).", "r²SCAN+rVV10 forces on displaced atoms in VASP, 6 runs (40 atoms): 739 to 1,542 s each on 32 vCPUs (AMD EPYC).", "r²SCAN+rVV10 relaxation under constant forces in VASP, 5 runs (40 atoms): 1,076 to 2,335 s each on 32 vCPUs (AMD EPYC).", "r²SCAN+rVV10 levels on a fine mesh in VASP (40 atoms): 987 s on 32 vCPUs (AMD EPYC).", "PBEsol relaxation under constant forces in VASP, 3 runs (40 atoms): 488 to 1,305 s each on 32 vCPUs (AMD EPYC).", "PBEsol levels on a fine mesh in VASP, 2 runs (40 atoms): 578 to 761 s each on 32 vCPUs (AMD EPYC).", "LDA relaxation in VASP (40 atoms): 479 s on 32 vCPUs (Intel Xeon).", "LDA forces on displaced atoms in VASP, 2 runs (40 atoms): 203 to 2,616 s each on 32 vCPUs (AMD EPYC, Intel Xeon).", "LDA permittivity and Born charges by perturbation theory in VASP (40 atoms): 2,947 s on 32 vCPUs (AMD EPYC).", "LDA relaxation under constant forces in VASP, 2 runs (40 atoms): 603 to 739 s each on 32 vCPUs (AMD EPYC, Intel Xeon).", "LDA levels on a fine mesh in VASP (40 atoms): 368 s on 32 vCPUs (Intel Xeon).", "HSE06 single point in VASP, 3 runs (20 to 40 atoms): 371 to 1,129 s each on 32 vCPUs (AMD EPYC).", "dielectric-dependent hybrid single point in VASP (40 atoms): 719 s on 32 vCPUs (AMD EPYC).", "PBEsol relaxation in VASP, 6 runs (20 atoms): 125 to 316 s each on 16 vCPUs (AMD EPYC, Intel Xeon).", "PBEsol forces on displaced atoms in VASP, 4 runs (20 atoms): 767 to 1,289 s each on 16 vCPUs (AMD EPYC).", "r²SCAN+rVV10 relaxation in VASP, 3 runs (20 atoms): 293 to 1,237 s each on 16 vCPUs (AMD EPYC).", "PBEsol permittivity and Born charges by perturbation theory in VASP, 2 runs (20 atoms): 1,120 to 1,308 s each on 16 vCPUs (AMD EPYC, Intel Xeon).", "r²SCAN+rVV10 forces on displaced atoms in VASP, 5 runs (20 atoms): 593 to 859 s each on 16 vCPUs (AMD EPYC).", "LDA relaxation in VASP, 2 runs (20 atoms): 174 to 856 s each on 16 vCPUs (AMD EPYC, Intel Xeon).", "LDA forces on displaced atoms in VASP, 3 runs (20 atoms): 135 to 547 s each on 16 vCPUs (AMD EPYC).", "PBEsol levels on a fine mesh in VASP, 2 runs (20 atoms): 176 to 291 s each on 16 vCPUs (AMD EPYC)."]}